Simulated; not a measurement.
{"formula": "Pt2TiGa", "space_group": "Pmmn", "property": "plasma frequency and Fermi velocity", "method": {"name": "r²SCAN", "program": "The DFT code and BoltzTraP2 26.3.1", "known_error": "In our tests on 28 metals, its plasma frequencies missed the measured ones by 13% in the median and were mostly too high, most of all in the magnets Fe and FeSn, at 1.7 and 2.6 times the measured."}, "notes": ["BoltzTraP2 interpolated the bands from 288 irreducible k-points. The sums over the Fermi surface are at 300 K, without spin–orbit coupling. The plasma frequency is Drude's, unscreened. All electrons are taken to have one mean free path λ, which isn't calculated. Correlations that make electrons heavier are left out."], "structure": {"origin_choice": 2, "cell": {"a": 4.621, "b": 5.512, "c": 4.715}, "sites": [["Pt", "4e", 0.25, 0.501, 0.1935], ["Ti", "2a", 0.25, 0.25, 0.688], ["Ga", "2b", 0.25, 0.75, 0.6976]], "relaxed_in": "r²SCAN", "starting_structure": "a guess, made by putting other elements into another crystal's structure, and relaxing or resizing it with learned potentials"}, "values": {"plasma_frequency_eV": 3.75, "rms_fermi_velocity_1e5_m_per_s": 3.58, "resistivity_times_mean_free_path_1e-16_ohm_m2": 13.8, "lowest_plasma_frequency_eV": 3.2, "highest_plasma_frequency_eV": 4.28, "resistivity_times_mean_free_path_along_best_axis_1e-16_ohm_m2": 11.8, "resistivity_times_mean_free_path_along_worst_axis_1e-16_ohm_m2": 18.7}, "ground_state": {"method": "r²SCAN", "program": "dft", "energy_above_hull_meV_per_atom": 0, "magnetic_order": "none"}, "notes_on_the_results": {"notes": ["The plasma frequency is 4.28 eV along a, 3.71 along c and 3.20 along b, with a root mean square of 3.75. On their own k-mesh, these sums have 0.63 states per eV and atom at the Fermi level.", "The resistivity times λ is 11.8 × 10⁻¹⁶ Ω m² along a, 12.5 along c and 18.7 along b, with a harmonic mean of 13.8."]}, "run_times": {"this_property": ["r²SCAN single point with band energies (8 atoms, 360 k-points, bands at 112 k-points): 18 s on 4 vCPUs (AMD EPYC).", "r²SCAN single point with band energies, 2 runs (8 atoms, 360 k-points): 12 s (bands at 288 k-points) and 12 s (bands at 320 k-points) on 16 vCPUs (AMD EPYC).", "BoltzTraP2, band interpolation and Boltzmann transport, 2 runs (8 atoms, 6 bands): 4 s (112 irreducible k-points) and 5 s (288 irreducible k-points) on 4 vCPUs (AMD EPYC).", "Together these used 8.2 vCPU-minutes."]}}